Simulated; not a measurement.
{"property": "migration barrier, by several methods", "host": "Si", "host_structure": "diamond-cubic", "defect": "interstitial Ag", "charge": 1, "unpaired_electrons": 0, "definition": "The highest point of the lowest path that was found on which the guest can travel without end in at least one direction, counted from the defect's lowest form (a form is a relaxed local minimum), at a fixed charge and spin. As for diffusion in equilibrium, the path needn't pass through that form, though a guest that starts there has to get out of it first. The guest may take a host atom's site while that atom stays beside it (within 3.3 Å for the lowest form, unless the path has a lower one, and about 4.7 Å on the way, or 0.3 Å more in the larger cell). It leaves out the energy to form the defect, and any trapping at others. That path is r²SCAN's, for travel in all three dimensions. A rough first look in r²SCAN tried the charges +2, +1 and 0, and set aside +2 and 0, for which it had no lowest form that held its carriers. This one was taken as the only one left. It needn't be the stable one at a given Fermi level.", "in_every_method": "The structures are r²SCAN's, in fixed supercells on the host's r²SCAN lattice, and the other methods' values are at those. A method shares the doubts of those that it builds on. There is no zero-point, thermal or spin–orbit term, and the two functionals have no added dispersion term. The values are for supercells with no spin polarisation, and a state with opposite moments on two parts of the defect can be lower. A charged cell has a uniform background, and no correction, which would nearly cancel in a barrier.", "check_against_measurements": "The measured barriers were of guests and vacancies, mostly in silicon, all under 2.1 eV, and none of a halogen. RPA+ and CCSD(T) came no nearer than r²SCAN. The search can miss a lower form or path, which no later method would mend, and a measured barrier can include trapping or be along a harder direction.", "methods": [{"method": "r²SCAN", "program": "dft", "how": "Plane-wave PAW DFT, on the host's r²SCAN lattice, with the supercell fixed and all atoms free. Forms were relaxed from many starts and joined by climbing-image elastic bands, in r²SCAN at 420 eV, in 64 sites with 2×2×2 k-points. The search then went on from its low forms and hops in 216 sites with one mean-value k-point. In all it took 32 relaxations and 9 bands in r²SCAN. r²SCAN's barrier is from single points on the deciding structures, at 520 eV with 2×2×2 k-points. Those runs were made earlier, and aren't among the times below.", "known_error": "It missed 20 measured barriers in covalent semiconductors by 0.11 eV on average (at worst 0.75 too low).", "barrier_eV": 0.36}, {"method": "HSE06", "program": "dft", "how": "r²SCAN's value, plus the change from r²SCAN to HSE06 in self-consistent single points, in 64 sites at 520 eV with 2×2×2 k-points.", "known_error": "It missed 20 measured barriers in covalent semiconductors by 0.14 eV on average (at worst 0.76 too low).", "barrier_eV": 0.41}, {"method": "RPA+ on r²SCAN's orbitals", "program": "dft", "how": "r²SCAN's value, plus the change from r²SCAN to exact exchange with random-phase correlation and a local short-range correction, evaluated once on r²SCAN's orbitals. That is for the whole cell of 64 sites at 500 eV, without the cores' correlation, at the one k-point (½, ½, 0).", "known_error": "It missed 19 measured barriers in covalent semiconductors by 0.11 eV on average (at worst 0.78 too low). Another k-point moved its change by up to 0.24 eV in a test with a small gap, and by 0.03 or less in four others.", "barrier_eV": 0.38, "each_run_with_its_scf": ["5.7 minutes on 32 vCPUs, with 14 GiB", "6.2 minutes on 32 vCPUs, with 14 GiB"]}, {"method": "RPA+ on HSE06's orbitals", "program": "dft", "how": "HSE06's value, plus the change from HSE06 to exact exchange with random-phase correlation and a local short-range correction, evaluated once on HSE06's orbitals. That is for the whole cell of 64 sites at 500 eV, without the cores' correlation, at the one k-point (½, ½, 0).", "known_error": "It missed 20 measured barriers in covalent semiconductors by 0.11 eV on average (at worst 0.77 too low). Other k-points moved its change by up to 0.05 eV in five hops in Si and Ge.", "barrier_eV": 0.4, "each_run_with_its_scf": ["7.7 minutes on 32 vCPUs, with 18 GiB", "6.7 minutes on 32 vCPUs, with 18 GiB"]}, {"method": "CCSD(T) embedded in RPA+", "program": "dft", "how": "The value in RPA+ on HSE06's orbitals, plus the change when coupled cluster with singles, doubles and perturbative triples replaces it for 74 electrons on and around 1 Ag and 10 Si, in the same cell and at the same k-point. It keeps about 8 to 11 virtual natural orbitals for each occupied one, with an MP2 correction for more. The rest of the crystal stays in RPA+.", "known_error": "It missed 20 measured barriers in covalent semiconductors by 0.11 eV on average (at worst 0.73 too low). A larger region or more virtual orbitals moved it by up to 0.03 eV in five simple closed-shell hops.", "barrier_eV": 0.43, "each_run_with_its_scf_and_rpa": ["52.6 minutes on 60 vCPUs, with 55 GiB", "46.5 minutes on 60 vCPUs, with 55 GiB"]}], "warnings_in_those_runs": {"correlation_precision": "With these settings, the correlated method runs partly below double precision."}, "structures": {"about": "r²SCAN's places in the smaller cell, in Å, of the atoms near the change, at the minimum and then at the saddle, where like atoms are paired by nearness. The saddle needn't lie beside the minimum, so the arrows needn't show a single hop, and an atom's periodic image may be nearer to the guest than the place that is shown. A star marks CCSD(T)'s region.", "unit_cell_ang": [[5.444, 0.0, 0.0], [0.0, 5.444, 0.0], [0.0, 0.0, 5.444]], "supercell_ang": [[0.0, -10.888, 0.0], [-10.888, 0.0, 0.0], [0.0, 0.0, -10.888]], "atoms": ["Ag* 0.00 0.00 0.00 → 0.67 -0.68 0.68", "Si* -1.44 -1.44 1.43 → -1.52 -1.43 1.43", "Si* 0.00 0.00 2.77 → -0.07 0.07 2.88", "Si* 1.44 1.44 1.44 → 1.42 1.52 1.43", "Si* 2.77 0.00 0.00 → 2.87 0.07 -0.07", "Si* 1.43 -1.44 -1.44 → 1.42 -1.43 -1.52", "Si* 0.00 -2.78 -0.01 → -0.07 -2.88 -0.07", "Si* -1.44 1.43 -1.44 → -1.33 1.32 -1.33", "Si* 0.00 2.77 0.00 → 0.01 2.75 0.01", "Si* -2.78 -0.01 -0.01 → -2.76 -0.01 0.01", "Si* -0.01 0.00 -2.78 → 0.01 -0.01 -2.75"]}, "run_times": ["r²SCAN single point, in the DFT code, 2 runs (65 atoms): 12 to 14 s each on 16 vCPUs (AMD EPYC).", "HSE06 single point, in the DFT code, 2 runs (65 atoms): 63 to 72 s each on 16 vCPUs (AMD EPYC).", "RPA+ single point on r²SCAN's orbitals, in the DFT code, 2 runs (65 atoms): 344 to 375 s each on 32 vCPUs (AMD EPYC).", "RPA+ single point on HSE06's orbitals, in the DFT code, 2 runs (65 atoms): 401 to 466 s each on 32 vCPUs (AMD EPYC).", "CCSD(T) within RPA+ single point on HSE06's orbitals, in the DFT code, 2 runs (65 atoms): 2,795 to 3,155 s each on 60 vCPUs (Intel Xeon)."]}